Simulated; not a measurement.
{"reaction": "Rh(CH2CHCH2)(CO) + Si2H6 → Rh(CH2CHCH2)(SiH3)2(CO)", "what": "Oxidative addition in the gas: the metal inserts into the Si–SiH3 bond of Si2H6.", "abbreviations": {"CH2CHCH2": "allyl"}, "about": "One reaction of two uncharged molecules in the gas. The first is a precursor for atomic layer or chemical vapour deposition, a fragment of one or the product of its earlier exchanges, and the other a co-reactant, etchant, by-product or radical that it may meet. Such reactions run where doses overlap, and are only analogues of those on a surface. The reaction was listed by rule, so the same pair may react faster in another way, and its molecules may never have been made. Each is taken as a monomer, though some, such as BH3 and many of Al's, dimerise. Formulas show which atoms are joined, and no multiple bonds.", "method": {"program": "PySCF 2.15.1, in Gaussian basis sets with density fitting. Elements beyond Kr have scalar-relativistic core potentials, and lighter ones no relativity.", "search": "The learned potential OrbMol-v2 searched each molecule's shapes, conformers and spins. It sought the path from random guesses with the bonds half made, and by drawing the free molecules together, and followed each saddle down on both sides. Isomers of one complex are taken to interconvert freely.", "structures": "The lowest few forms of each molecule and the lowest path's saddles were relaxed in ωB97X-D3(BJ), in def2-TZVP with def2-SVP on C and H. So were that path's intermediates, and the reactants' complex and the deepest one where the potential binds them by over 34 kJ/mol, in one whole spin. That functional also gave the harmonic vibrations (by finite differences), the dipoles, the Mayer bond orders and the Hirshfeld charges, whose free atoms are spherical, spin-restricted Hartree–Fock ones.", "energies": "Single points on those structures in def2-TZVPD, with no counterpoise correction. ωB97M-V is the main method, and each molecule has the spin that is lowest in it. Open shells are unrestricted, and so is a singlet saddle, pair's complex or molecule with a partly filled d shell, where ωB97X-D3(BJ) finds that lower. Those states were tested for stability only in that functional, from which the others start. The d⁰ molecules of Cr, Ru and Os were tested too, unless a doubt says otherwise, but are taken as open shells only where all four functionals prefer that by 8 kJ/mol or more, since exact exchange favours it. Other singlet molecules are restricted and untested. r²SCAN has no exact exchange, and usually puts barriers too low. Spin–orbit coupling is left out, but for the levels of free O, OH and halogen atoms, which are from separate first-order PBE0 runs in our DFT code.", "CCSD(T)": "On restricted Hartree–Fock orbitals with a frozen core, in def2-TZVPP, plus MP2's change on going to def2-QZVPP. It isn't extrapolated to a complete basis. Transition metals' outer s and p shells, and the d shells of Ga to Br and In to I, are correlated in these valence bases with no counterpoise correction, which overbinds their saddles and complexes (by up to 26 kJ/mol, or 39%, in a few tests in MP2).", "thermal_terms": "Ideal gases at 1 bar, of rigid rotors with unscaled harmonic vibrations, each in one conformer. The entropy of modes under about 100 cm⁻¹ is damped by Grimme's formula. All the methods share these terms.", "rates": "Transition-state theory from the free reactants over each saddle, with Eckart's tunnelling. That is in series with their meeting, as hard spheres 5 Å across, and with the products' parting, by detailed balance with such a meeting (or for a single product, with its falling apart at kT/h). They're forward rates, in the limit of high pressure, with any complex in a steady state. An error of 10 kJ/mol changes one eightfold at 300 °C. The shared entropies' error can be tenfold too, and isn't in the spread."}, "known_errors": ["Against measurements on small molecules, ωB97M-V missed three of our five marks. Its reaction enthalpies are off by 7 kJ/mol on average (8%) in 27 cases with no transition metal, which passed, and by 20 (24%) in 14 with one, which missed. Its 16 rates of abstraction are off threefold on average, which passed. Its 12 other rates are off twentyfold, and their changes between like cases by 106%, which missed. The worst are its only two of transition metals: Ti(NMe2)4 with NH3 is ten million times too slow, for no known reason, and Fe(CO)4 with H2, which changes spin, 20,000 times too fast. Its 20 activation energies are off by 7 kJ/mol (42%), which missed. In that order CCSD(T), which lacks that Ti case, is off by 6%, 16%, elevenfold, eightfold and 21%. Four more cases have no calculated rate. Nearly all the rates are of silanes and germanes, and none is of Mo, W, Ru, Rh or Ir, nor of an exchange between centres, a silylation, an addition to an oxo or a transfer of O.", "In 47 random cases with a rate, most of them small, a separate search from other random starts gave one over ten times higher in 1 (2%), by 300,000 times, and over ten times lower in 2.", "DFT refines only the potential's lowest saddle for a stage, unless that fails. "], "molecules": {"Rh(CH2CHCH2)(CO)": {"spin": "singlet", "charges_e": ["Rh +0.19"], "dipole_D": 1.87, "symmetry_number": 1}, "Si2H6": {"spin": "singlet", "reacting_bonds": ["Si–Si 2.33 Å, order 0.95"], "charges_e": ["Si +0.20"], "dipole_D": 0.0, "symmetry_number": 6}, "Rh(CH2CHCH2)(SiH3)2(CO)": {"spin": "singlet", "reacting_bonds": ["Rh–Si 2.33 Å, order 0.80", "Rh–Si 2.30 Å, order 0.85"], "charges_e": ["Rh +0.19"], "dipole_D": 2.95, "symmetry_number": 1}}, "the_parted_bond_in_the_product": "Si–Si 2.76 Å, order 0.30", "reaction_enthalpy_at_298_K_kJ_mol": {"ωB97M-V": -178.1, "PW6B95-D3(BJ)": -168.3, "PBE0-D3(BJ)": -176.6, "r²SCAN-D4": -189.4, "CCSD(T)": -177.5, "range": "21.1 kJ/mol, 12% of their mean size", "signs": "agree"}, "of_which_zero_point_kJ_mol": 8.1, "reaction_entropy_at_298_K_J_mol_K": -169.4, "ωB97M-V_reaction_free_energy_at_1_bar_kJ_mol": {"100 °C": -114.4, "200 °C": -96.9, "300 °C": -79.6, "400 °C": -62.3}, "paths": [{"whole_spin": "singlet", "tries": 120, "path": "The lowest found. A lower one may exist.", "stages": [{"saddle_between": "the reactants' complex and the product, by descents on the potential, whose saddle is like this one", "imaginary_mode_cm-1": "135i", "enthalpy_over_the_free_reactants_at_298_K_kJ_mol": {"ωB97M-V": -126.5, "PW6B95-D3(BJ)": -123.3, "PBE0-D3(BJ)": -132.7, "r²SCAN-D4": -141.8, "CCSD(T)": -130.3, "range": "18.5 kJ/mol, 14% of their mean size", "signs": "agree"}, "of_which_zero_point_kJ_mol": 6.3, "entropy_at_298_K_J_mol_K": -184.4, "parting": ["Si–Si 2.51 Å, order 0.62"], "forming": ["Rh–Si 2.44 Å, order 0.58", "Rh–Si 2.31 Å, order 0.62"], "other_bonds_between_the_two": ["Rh–H 1.96 Å, order 0.22"], "charge_on_the_first_reactants_atoms_e": 0.11, "structure_Å": "Rh 0.00 0.00 0.00; C -0.72 -0.78 1.88; H -1.74 -1.14 1.72; H -0.08 -1.44 2.46; C -0.50 0.63 1.96; H 0.36 1.03 2.51; C -1.22 1.45 1.06; H -0.97 2.51 0.99; H -2.26 1.19 0.80; C 0.51 1.19 -1.40; O 0.77 1.92 -2.24; Si -1.67 -1.15 -1.35; H -2.84 -1.03 -0.45; H -1.86 -0.30 -2.55; H -1.81 -2.55 -1.90; Si 0.61 -2.07 -0.81; H 0.43 -3.34 -0.07; H 1.60 -1.14 -0.02; H 1.20 -2.36 -2.14"}], "lowest_complexes_found": [{"what": "the reactants' complex", "enthalpy_over_the_free_reactants_at_298_K_kJ_mol": {"ωB97M-V": -142.4, "PW6B95-D3(BJ)": -138.5, "PBE0-D3(BJ)": -150.3, "r²SCAN-D4": -158.9, "range": "20.4 kJ/mol, 14% of their mean size", "signs": "agree"}, "entropy_at_298_K_J_mol_K": -164.8, "parting": ["Si–Si 2.33 Å, order 0.93"], "forming": ["Rh–Si 2.34 Å, order 0.69", "Rh–Si 3.35 Å, order 0.06"], "other_bonds_between_the_two": ["Rh–H 1.63 Å, order 0.51"], "charge_on_the_first_reactants_atoms_e": 0.13}]}], "rates": {"°C": [100, 200, 300, 400], "log10_rate_constant_cm3_per_molecule_and_s": {"ωB97M-V": [-9.5, -9.4, -9.4, -9.4], "PW6B95-D3(BJ)": [-9.5, -9.4, -9.4, -9.4], "PBE0-D3(BJ)": [-9.5, -9.4, -9.4, -9.4], "r²SCAN-D4": [-9.5, -9.4, -9.4, -9.4], "CCSD(T)": [-9.5, -9.4, -9.4, -9.4], "range": [0.0, 0.0, 0.0, 0.0]}, "ωB97M-V_log10_chance_per_collision": [0.0, 0.0, 0.0, 0.0], "ωB97M-V_limited_at_300_°C_by": "the reactants' meeting, so this is only a ceiling, and the need to line up can make the real rate far lower", "ωB97M-V_tunnelling_factor_at_the_highest_saddle": [1.0, 1.0, 1.0, 1.0]}, "doubts": ["A single product has to lose its energy in collisions, so at a reactor's low pressure the rate can be far lower, or the product may fall apart in another way.", "Some of these results are doubtful; see the notes after them."], "notes_on_the_results": {"doubts": ["Its highest saddle lies below the free reactants in electronic energy, where transition-state theory overstates the rate. No barrier was sought on the way into the complex before it.", "In the product the parted bond is only 0.43 Å longer than it was, so some of it remains, as a bridge or as in a σ complex."]}, "run_times": ["search over shapes, conformers and spins, with the learned potential OrbMol-v2, 3 runs (8 to 19 atoms): 16 to 145 s each on 4 vCPUs (AMD EPYC, Intel Xeon).", "ωB97X-D3(BJ) relaxations and vibrations, and single points in four functionals, in PySCF, 2 runs (11 to 19 atoms): 436 to 2,674 s each on 8 vCPUs (AMD EPYC).", "ωB97X-D3(BJ) relaxations and vibrations, and single points in four functionals, in PySCF (8 atoms): 60 s on 4 vCPUs (AMD EPYC).", "search for a reaction's path, with the learned potential OrbMol-v2 (19 atoms): 1,411 s on 16 vCPUs (AMD EPYC).", "ωB97X-D3(BJ) saddle search and vibrations, and single points in four functionals, in PySCF (19 atoms): 1,507 s on 8 vCPUs (AMD EPYC).", "ωB97X-D3(BJ) relaxation of a complex, its vibrations, and single points in four functionals, in PySCF (19 atoms): 1,876 s on 8 vCPUs (AMD EPYC).", "CCSD(T) in a triple-zeta basis, and MP2 in that and a quadruple-zeta one, in PySCF, 2 runs (19 atoms): 5,877 to 6,083 s each on 32 vCPUs (Intel Xeon).", "CCSD(T) in a triple-zeta basis, and MP2 in that and a quadruple-zeta one, in PySCF (11 atoms): 1,303 s on 16 vCPUs (AMD EPYC).", "CCSD(T) in a triple-zeta basis, and MP2 in that and a quadruple-zeta one, in PySCF (8 atoms): 59 s on 4 vCPUs (AMD EPYC)."]}